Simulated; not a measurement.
{"series": "Wet etching by HF₂⁻, with 2 further water molecules: M(OH)₂ with two M′H₃ groups, one of which leaves", "what_changes": "the elements M and M′", "about": "These values are gathered from the members' own records, and the series may have further members that aren't given here. A pair of members is compared in the methods that have both. The methods disagree on it if two put it in opposite orders, each by more than any stated margin, and it's otherwise too close to tell if one is within that margin. Signs are counted likewise. A percentage is null where the mean size is within the margin. Agreement between methods doesn't show that they're right.", "quantities": [{"quantity": "the free-energy barrier at 25 °C, in kJ/mol, as the largest rise from the separate reactants, their complex or an intermediate", "methods_and_checks": ["Each cluster is a free molecule, whose name gives the bond that breaks after a dash, or as atoms 1 and 2 of its SMILES, and one step's rate isn't a film's etch rate. The functionals' values are def2-TZVPD single points by PySCF 2.15.1, in SMD water unless another continuum is named, on B3LYP-D4's structures, which a learned potential proposed, and with B3LYP-D4's vibrations. Any CCSD(T) is Psi4 1.11's DLPNO, with MP2's correction to the basis limit and ωB97M-V's solvation. The separate reactants are the cluster alone, and the etchant with its waters, each at 1 mol/L but for water, which is pure. Every method's barrier is along the path whose top is the lowest found by ωB97M-V, though it may start from a minimum beside that path, and every method's highest free energy is on that same path, which needn't be the lowest by the other methods. These calculations missed their check against measurements. ωB97M-V's barriers are 13 kJ/mol (17%) off on average for molecules in water, and order 49 of 53 clearly different pairs rightly, but its differences are about as far off as the measured ones are large. Against films' etch rates it's 27 kJ/mol (30%) off for Si, Ge and their compounds, and 44 (54%) too low for metals' oxides. It orders only 24 of 35 clear pairs of films rightly, and wrongly makes nitride faster than silica in dilute HF, and Ge slower than Si in H₂O₂."], "members": [{"member": "Si(SiH₃)(OH)₂–SiH₃", "note": "Associative.", "ωB97M-V": 61.1, "PBE0-D3(BJ)": 66.2, "r²SCAN-D4": 58.6, "LC-ωPBE-D3(BJ)": 84.9, "CCSD(T)": 70.7, "ωB97M-V in C-PCM": 56.9}, {"member": "Si(GeH₃)(OH)₂–GeH₃", "note": "Associative.", "ωB97M-V": 56.1, "PBE0-D3(BJ)": 60.6, "r²SCAN-D4": 51.4, "LC-ωPBE-D3(BJ)": 69.7, "ωB97M-V in C-PCM": 53.6}, {"member": "Ge(SiH₃)(OH)₂–SiH₃", "note": "Associative.", "ωB97M-V": 141.4, "PBE0-D3(BJ)": 143.4, "r²SCAN-D4": 138.3, "LC-ωPBE-D3(BJ)": 160.2, "ωB97M-V in C-PCM": 137.3}, {"member": "Ge(GeH₃)(OH)₂–GeH₃", "note": "Direct.", "ωB97M-V": 134.2, "PBE0-D3(BJ)": 128.4, "r²SCAN-D4": 114.8, "LC-ωPBE-D3(BJ)": 146.6, "ωB97M-V in C-PCM": 123.4}], "agreement": {"margin": 4.0, "all methods": {"on_each_member's_sign": {"agree": 4, "disagree": 0}, "on_each_pair's_order": {"agree": 5, "disagree": 0, "too_close_to_tell": 1}}, "PBE0-D3(BJ) against ωB97M-V": {"on_each_member's_sign": {"agree": 4, "disagree": 0}, "on_each_pair's_order": {"agree": 6, "disagree": 0}, "mean_difference": 1.45, "mean_absolute_difference_as_percent_of_the_mean_size": 4.4, "mean_absolute_difference_in_changes_between_members_as_percent_of_their_mean_size": 10.7}, "r²SCAN-D4 against ωB97M-V": {"on_each_member's_sign": {"agree": 4, "disagree": 0}, "on_each_pair's_order": {"agree": 6, "disagree": 0}, "mean_difference": -7.42, "mean_absolute_difference_as_percent_of_the_mean_size": 7.6, "mean_absolute_difference_in_changes_between_members_as_percent_of_their_mean_size": 15.9}, "LC-ωPBE-D3(BJ) against ωB97M-V": {"on_each_member's_sign": {"agree": 4, "disagree": 0}, "on_each_pair's_order": {"agree": 6, "disagree": 0}, "mean_difference": 17.1, "mean_absolute_difference_as_percent_of_the_mean_size": 17.5, "mean_absolute_difference_in_changes_between_members_as_percent_of_their_mean_size": 12.0}, "ωB97M-V in C-PCM against ωB97M-V": {"on_each_member's_sign": {"agree": 4, "disagree": 0}, "on_each_pair's_order": {"agree": 5, "disagree": 0, "too_close_to_tell": 1}, "mean_difference": -5.4, "mean_absolute_difference_as_percent_of_the_mean_size": 5.5, "mean_absolute_difference_in_changes_between_members_as_percent_of_their_mean_size": 7.6}}}, {"quantity": "the path's highest free energy above the separate reactants at 25 °C, in kJ/mol", "methods_and_checks": ["Each cluster is a free molecule, whose name gives the bond that breaks after a dash, or as atoms 1 and 2 of its SMILES, and one step's rate isn't a film's etch rate. The functionals' values are def2-TZVPD single points by PySCF 2.15.1, in SMD water unless another continuum is named, on B3LYP-D4's structures, which a learned potential proposed, and with B3LYP-D4's vibrations. Any CCSD(T) is Psi4 1.11's DLPNO, with MP2's correction to the basis limit and ωB97M-V's solvation. The separate reactants are the cluster alone, and the etchant with its waters, each at 1 mol/L but for water, which is pure. Every method's barrier is along the path whose top is the lowest found by ωB97M-V, though it may start from a minimum beside that path, and every method's highest free energy is on that same path, which needn't be the lowest by the other methods. These calculations missed their check against measurements. ωB97M-V's barriers are 13 kJ/mol (17%) off on average for molecules in water, and order 49 of 53 clearly different pairs rightly, but its differences are about as far off as the measured ones are large. Against films' etch rates it's 27 kJ/mol (30%) off for Si, Ge and their compounds, and 44 (54%) too low for metals' oxides. It orders only 24 of 35 clear pairs of films rightly, and wrongly makes nitride faster than silica in dilute HF, and Ge slower than Si in H₂O₂."], "members": [{"member": "Si(SiH₃)(OH)₂–SiH₃", "ωB97M-V": 61.1, "PBE0-D3(BJ)": 66.2, "r²SCAN-D4": 58.6, "LC-ωPBE-D3(BJ)": 84.9, "CCSD(T)": 70.7, "ωB97M-V in C-PCM": 56.9}, {"member": "Si(GeH₃)(OH)₂–GeH₃", "ωB97M-V": 56.1, "PBE0-D3(BJ)": 60.6, "r²SCAN-D4": 51.4, "LC-ωPBE-D3(BJ)": 69.7, "ωB97M-V in C-PCM": 53.6}, {"member": "Ge(SiH₃)(OH)₂–SiH₃", "ωB97M-V": 141.4, "PBE0-D3(BJ)": 143.4, "r²SCAN-D4": 138.3, "LC-ωPBE-D3(BJ)": 160.2, "ωB97M-V in C-PCM": 137.3}, {"member": "Ge(GeH₃)(OH)₂–GeH₃", "ωB97M-V": 134.2, "PBE0-D3(BJ)": 128.4, "r²SCAN-D4": 114.8, "LC-ωPBE-D3(BJ)": 146.6, "ωB97M-V in C-PCM": 123.4}], "agreement": {"margin": 4.0, "all methods": {"on_each_member's_sign": {"agree": 4, "disagree": 0}, "on_each_pair's_order": {"agree": 5, "disagree": 0, "too_close_to_tell": 1}}, "PBE0-D3(BJ) against ωB97M-V": {"on_each_member's_sign": {"agree": 4, "disagree": 0}, "on_each_pair's_order": {"agree": 6, "disagree": 0}, "mean_difference": 1.45, "mean_absolute_difference_as_percent_of_the_mean_size": 4.4, "mean_absolute_difference_in_changes_between_members_as_percent_of_their_mean_size": 10.7}, "r²SCAN-D4 against ωB97M-V": {"on_each_member's_sign": {"agree": 4, "disagree": 0}, "on_each_pair's_order": {"agree": 6, "disagree": 0}, "mean_difference": -7.42, "mean_absolute_difference_as_percent_of_the_mean_size": 7.6, "mean_absolute_difference_in_changes_between_members_as_percent_of_their_mean_size": 15.9}, "LC-ωPBE-D3(BJ) against ωB97M-V": {"on_each_member's_sign": {"agree": 4, "disagree": 0}, "on_each_pair's_order": {"agree": 6, "disagree": 0}, "mean_difference": 17.1, "mean_absolute_difference_as_percent_of_the_mean_size": 17.5, "mean_absolute_difference_in_changes_between_members_as_percent_of_their_mean_size": 12.0}, "ωB97M-V in C-PCM against ωB97M-V": {"on_each_member's_sign": {"agree": 4, "disagree": 0}, "on_each_pair's_order": {"agree": 5, "disagree": 0, "too_close_to_tell": 1}, "mean_difference": -5.4, "mean_absolute_difference_as_percent_of_the_mean_size": 5.5, "mean_absolute_difference_in_changes_between_members_as_percent_of_their_mean_size": 7.6}}}]}